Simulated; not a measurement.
{"series": "Pairs of Sc on a site of Zr with a defect on a site of Zr in monoclinic ZrO2, at the charge -1", "what_changes": "the partner", "about": "These values are gathered from the members' own records, and the series may have further members that aren't given here. A pair of members is compared in the methods that have both. The methods disagree on it if two put it in opposite orders, each by more than any stated margin, and it's otherwise too close to tell if one is within that margin. Signs are counted likewise. A percentage is null where the mean size is within the margin. Agreement between methods doesn't show that they're right.", "quantities": [{"quantity": "the relaxation volume with the Fermi level tied to the valence band's edge, in Å³", "methods_and_checks": ["Plane-wave PAW DFT, from supercells' stresses, with each method on its own lattice. Against measurements, and as a share of their mean size, HSE06 missed the volumes of 12 dopants in Si, Ge, GaAs and diamond by 20% on average, the pressure shifts of 16 levels in Si, Ge, GaAs and InP by 19%, and the traceless dipoles of 6 defects in Si and diamond by 26%, with every clear sign right. Most of those levels' shifts are largely the band's own. No other host was checked, and so no oxide or nitride."], "members": [{"member": "Mg on a site of Zr", "HSE06": -1.9, "DD-r²SCAN": 0.4, "r²SCAN": 0.2}, {"member": "Nb on a site of Zr", "HSE06": -2.2, "DD-r²SCAN": -0.9, "r²SCAN": -1.1}, {"member": "Si on a site of Zr", "HSE06": 1.1, "DD-r²SCAN": 3.4, "r²SCAN": 3.1}, {"member": "Ta on a site of Zr", "HSE06": -2.6, "DD-r²SCAN": -1.4, "r²SCAN": -2.2, "HSEsol": -0.7}], "agreement": {"margin": 0.7, "all methods": {"on_each_member's_sign": {"agree": 2, "disagree": 0, "too_close_to_tell": 2}, "on_each_pair's_order": {"agree": 3, "disagree": 0, "too_close_to_tell": 3}}, "DD-r²SCAN against HSE06": {"on_each_member's_sign": {"agree": 3, "disagree": 0, "too_close_to_tell": 1}, "on_each_pair's_order": {"agree": 3, "disagree": 0, "too_close_to_tell": 3}, "mean_difference": 1.77, "mean_absolute_difference_as_percent_of_the_mean_size": 91.0, "mean_absolute_difference_in_changes_between_members_as_percent_of_their_mean_size": 37.7}, "r²SCAN against HSE06": {"on_each_member's_sign": {"agree": 3, "disagree": 0, "too_close_to_tell": 1}, "on_each_pair's_order": {"agree": 3, "disagree": 0, "too_close_to_tell": 3}, "mean_difference": 1.4, "mean_absolute_difference_as_percent_of_the_mean_size": 71.8, "mean_absolute_difference_in_changes_between_members_as_percent_of_their_mean_size": 52.6}}}]}